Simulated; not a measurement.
{"material": "P4₃2₁2 Cu₂S(100) on Pnma MoO₃(100)", "family": "junctions of semiconductors and insulators", "design": {"substrate": "MoO3", "film": "Cu2S", "fit": 1}, "method": "One abrupt interface between two stoichiometric slabs in vacuum, at 0 K, with the film strained to the substrate. Indices are on the axes of each space group's standard setting. Each crystal was relaxed beforehand in r²SCAN+rVV10 in VASP. The learned potential PET-MAD ranked its faces and endings, and with D3 chose the arrangement, and but for magnetic metals and some other magnets set the film's thinning and inner displacements and each slab's far face, which DFT holds as they are. r²SCAN+rVV10 in our DFT code (PAW, 480 eV, dipole correction) relaxed up to 6 Å on each side of the interface, and the same atoms of each slab alone, for up to three pairs of endings. The values are those of the pair with the highest work of separation less the cost of its two cuts, which is the potential's less what the bare slabs gain in DFT. Band edges are those of the unstrained bulk crystals in HSE06, plus any spin–orbit shift from r²SCAN in VASP, lined up by the atoms' potentials in each slab's middle, and followed to the interface along any field there.", "check_against_measurements": {"summary": "The valence offsets were compared with published measurements on 103 pairs, whatever face was measured, and the conduction offsets on 40, many of them derived from measured gaps. They were 0.91 and 0.93 eV off (root mean square). Half of the valence offsets were within 0.38 eV, but 19 missed by over 1 eV, and the worst by 3.9 eV. Sorted afterwards, those with a face that is said to be made neutral by a partly filled plane, or with a warning of a field, did no better than predicting no change, and those with a gap of over 6 eV were about 1.2 eV off. The work and the dipole are unchecked. About a fifth of the library was added after this comparison: most of its magnets, ordered alloys and semimetals, every crystal of over 24 atoms, and those with Pr, Nd or a noble gas.", "properties": {"valence offset": {"bar": "missed, with a mean error in a change of 0.92 eV, against a bar of 0.35 and 1.76 for predicting no change", "least_change_taken_as_resolved": "0.95 eV"}, "conduction offset": {"bar": "missed, with a mean error in a change of 0.70 eV, against a bar of 0.35 and 1.42 for predicting no change", "least_change_taken_as_resolved": "0.95 eV"}}}, "warnings": ["Nothing tests how far the two crystals would react in time, or whether this interface could be grown. Other faces, endings or oxygen contents can give very different values."], "caution": "Some of these results are doubtful; see the notes after them.", "substrate": {"formula": "MoO3", "space_group": "Pnma", "lattice_lengths_A": [13.616, 3.687, 3.901], "face": "(100)", "cells_in_the_ending": 1, "outer_planes_before_relaxing": "O, MoO at 1.8 Å, O at 2.2 Å", "on_the_relaxed_bare_face": "each element's outermost atom lies at a depth of 0.0 Å for O and 1.7 Å for Mo", "hse06_gap_eV": 3.2, "r2scan_rvv10_gap_without_spin_orbit_coupling_eV": 2.25, "spin_orbit_coupling_included": true, "bare_ionisation_energy_eV": 9.58, "bare_electron_affinity_eV": 6.37}, "film": {"formula": "Cu2S", "space_group": "P4_32_12", "lattice_lengths_A": [3.968, 3.968, 11.116], "face": "(100)", "cells_in_the_ending": 1, "outer_planes_before_relaxing": "Cu, CuS at 0.7 Å, Cu at 2.0 Å, Cu₂S₂ at 2.6 Å (the cut goes through a plane of Cu₂S₂, and leaves it partly filled, with CuS)", "on_the_relaxed_bare_face": "each element's outermost atom lies at a depth of 0.0 Å for S and 1.0 Å for Cu", "note": "The lattice lengths are the unstrained crystal's, and the bare levels the strained film's.", "hse06_gap_eV": 1.32, "r2scan_rvv10_gap_without_spin_orbit_coupling_eV": 0.51, "spin_orbit_coupling_included": true, "bare_ionisation_energy_eV": 5.73, "bare_electron_affinity_eV": 4.41}, "fit": "1 cell of Cu₂S(100) on 3 of MoO₃(100), with [010] along [001], in 43.2 Å² and 144 atoms; the film is strained by −0.5% and −1.7% in the plane and +1.3% along its normal", "values": {"valence_offset_eV": 2.4, "conduction_offset_eV": 0.52, "work_of_separation_J_per_m2": 0.47, "shortest_distance_across_A": 1.92, "interface_dipole_eV": -1.45, "alignment": "staggered (type II), with the lower conduction edge in MoO₃ and the higher valence edge in Cu₂S"}, "standard_errors": {"valence_offset_eV": 0.2, "conduction_offset_eV": 0.2, "interface_dipole_eV": 0.2}, "definitions": {"valence_offset_eV": "The film's valence edge less the substrate's.", "conduction_offset_eV": "The film's conduction edge less the substrate's.", "work_of_separation_J_per_m2": "The energy to part the interface into two relaxed slabs, with the film still strained.", "shortest_distance_across_A": "The shortest distance between an atom of the substrate and one of the film.", "interface_dipole_eV": "How far joining raises the film's levels against the substrate's, from where a common vacuum level puts them.", "standard_errors": "Rough allowances for tied endings, a field in a slab, charge in r²SCAN's bands or a semimetal's gap on the k-mesh. They aren't statistical, and leave out the method's own error."}, "search": ["the learned potential PET-MAD, with D3's dispersion, relaxed 32 placings, and has a work of separation of 0.58 J/m² for this one", "MoO₃ ends, before relaxing and in one cell of its face, in O, MoO at 1.8 Å, O at 2.2 Å", "Cu₂S ends, before relaxing and in one cell of its face, in Cu, CuS at 0.7 Å, Cu at 2.0 Å, Cu₂S₂ at 2.6 Å (the cut goes through a plane of Cu₂S₂, and leaves it partly filled, with CuS)", "Cu₂S is chiral, and the search may have laid it in either hand"], "other_endings": [], "bonding": "shortest distance across 1.92 Å (Cu–O, the film's atom first); contacts within 1.17 times their covalent radii and 0.7 Å of both atoms' shortest: Cu–O 4.6 per nm² at 1.92–2.08 Å", "structure": {"cell_A": [[0.0, 3.901, 0.0], [-11.061, 0.0, 0.0], [0.0, 0.0, 60.48]], "symbols": "O Mo O O O O Mo O O Mo O O O O Mo O O Mo O O O O Mo O O Mo O O O O Mo O O Mo O O O O Mo O O Mo O O O O Mo O O Mo O O O O Mo O O Mo O O O O Mo O O Mo O O O O Mo O Cu Cu S Cu S Cu Cu S Cu Cu S Cu Cu S Cu Cu S Cu Cu S Cu Cu S Cu Cu S Cu Cu S Cu Cu S Cu Cu S Cu Cu S Cu Cu S Cu Cu S Cu Cu S Cu Cu S Cu Cu S Cu Cu S Cu Cu S Cu Cu S Cu Cu S Cu Cu S Cu S Cu Cu", "substrate_atoms": 72, "positions_from_the_learned_potential_A": [[-6.45, 0.11, 7.25], [-6.45, 0.28, 8.9], [-6.46, 2.02, 9.12], [-4.61, 3.89, 9.44], [-6.46, 0.0, 11.28], [-4.61, 1.88, 11.58], [-4.61, 3.61, 11.81], [-4.61, 3.77, 13.47], [-6.45, 1.82, 14.07], [-6.45, 1.65, 15.73], [-6.45, 3.82, 15.96], [-4.61, 1.95, 16.26], [-6.45, 1.95, 18.08], [-4.61, 0.08, 18.39], [-4.61, 2.25, 18.61], [-4.61, 2.08, 20.28], [-6.45, 0.13, 20.88], [-6.45, 0.28, 22.53], [-6.46, 2.01, 22.8], [-4.61, 3.89, 23.08], [-6.47, 3.87, 25.03], [-4.61, 1.86, 25.32], [-4.6, 3.6, 25.54], [-4.57, 3.76, 27.21], [-2.77, 0.11, 7.25], [-2.77, 0.28, 8.9], [-2.77, 2.02, 9.12], [-0.93, 3.89, 9.44], [-2.77, 0.0, 11.28], [-0.93, 1.88, 11.58], [-0.92, 3.61, 11.81], [-0.92, 3.77, 13.47], [-2.77, 1.82, 14.07], [-2.77, 1.65, 15.73], [-2.77, 3.82, 15.96], [-0.92, 1.95, 16.26], [-2.77, 1.95, 18.08], [-0.92, 0.08, 18.39], [-0.92, 2.25, 18.61], [-0.92, 2.08, 20.28], [-2.77, 0.13, 20.88], [-2.78, 0.27, 22.54], [-2.75, 2.0, 22.79], [-0.91, 3.89, 23.16], [-2.78, 3.88, 24.95], [-0.92, 1.87, 25.27], [-0.94, 3.59, 25.43], [-1.02, 3.8, 27.13], [-10.14, 0.11, 7.25], [-10.14, 0.28, 8.9], [-10.14, 2.02, 9.12], [-8.3, 3.89, 9.44], [-10.14, 0.0, 11.28], [-8.3, 1.88, 11.58], [-8.3, 3.61, 11.81], [-8.3, 3.77, 13.47], [-10.14, 1.82, 14.07], [-10.14, 1.65, 15.73], [-10.14, 3.82, 15.96], [-8.3, 1.95, 16.26], [-10.14, 1.95, 18.08], [-8.3, 0.08, 18.39], [-8.3, 2.25, 18.61], [-8.3, 2.08, 20.28], [-10.14, 0.13, 20.88], [-10.13, 0.28, 22.53], [-10.15, 2.01, 22.8], [-8.3, 3.89, 23.08], [-10.11, 3.88, 25.06], [-8.3, 1.85, 25.37], [-8.29, 3.57, 25.55], [-8.25, 3.77, 27.25], [-5.0, 0.99, 52.26], [-3.35, 3.14, 51.82], [-4.96, 2.92, 53.23], [-6.44, 2.86, 51.53], [-1.61, 3.69, 50.66], [-3.37, 1.21, 50.13], [-8.58, 2.77, 50.16], [-7.7, 0.76, 50.88], [-0.88, 1.7, 49.79], [-5.79, 0.7, 49.69], [-10.12, 2.29, 48.61], [-8.21, 0.87, 48.59], [-2.46, 3.37, 48.53], [-4.64, 2.46, 48.75], [-10.97, 0.35, 47.75], [-6.25, 1.87, 47.28], [-1.83, 0.21, 46.51], [-3.7, 1.48, 46.78], [-9.27, 2.64, 46.48], [-7.35, 3.85, 46.74], [-0.79, 2.16, 45.92], [-5.54, 0.21, 45.37], [-10.09, 1.9, 44.5], [-8.21, 0.64, 44.77], [-2.64, 3.36, 44.47], [-4.57, 2.16, 44.74], [-0.06, 3.85, 43.9], [-6.37, 1.89, 43.35], [-1.83, 0.21, 42.49], [-3.7, 1.48, 42.76], [-9.27, 2.64, 42.46], [-7.35, 3.85, 42.72], [-0.79, 2.16, 41.9], [-5.54, 0.21, 41.35], [-10.09, 1.9, 40.48], [-8.21, 0.64, 40.75], [-2.64, 3.36, 40.45], [-4.57, 2.16, 40.72], [-0.06, 3.85, 39.88], [-6.37, 1.89, 39.33], [-1.83, 0.21, 38.47], [-3.7, 1.48, 38.74], [-9.27, 2.64, 38.44], [-7.35, 3.85, 38.7], [-0.79, 2.16, 37.87], [-5.54, 0.21, 37.33], [-10.09, 1.9, 36.46], [-8.21, 0.64, 36.73], [-2.64, 3.36, 36.43], [-4.57, 2.16, 36.7], [-0.06, 3.85, 35.86], [-6.37, 1.89, 35.31], [-1.83, 0.21, 34.45], [-3.7, 1.48, 34.72], [-9.27, 2.64, 34.42], [-7.35, 3.85, 34.68], [-0.91, 2.18, 33.57], [-5.57, 0.37, 33.32], [-9.94, 1.64, 32.57], [-8.0, 0.22, 32.45], [-2.08, 0.04, 32.22], [-4.59, 2.32, 32.78], [-10.68, 3.61, 31.75], [-6.26, 1.85, 31.32], [-2.58, 0.16, 30.07], [-3.31, 2.07, 30.99], [-8.74, 2.37, 30.68], [-6.96, 3.82, 30.43], [-0.84, 1.74, 30.73], [-10.32, 1.9, 29.04], [-8.65, 0.43, 29.07], [-0.47, 3.81, 29.1]], "relaxed_positions_A": [[-6.45, 0.11, 7.25], [-6.45, 0.28, 8.9], [-6.46, 2.02, 9.12], [-4.61, 3.89, 9.44], [-6.46, 0.0, 11.28], [-4.61, 1.88, 11.58], [-4.61, 3.61, 11.81], [-4.61, 3.77, 13.47], [-6.45, 1.82, 14.07], [-6.45, 1.65, 15.73], [-6.45, 3.82, 15.96], [-4.61, 1.95, 16.26], [-6.45, 1.95, 18.08], [-4.61, 0.08, 18.39], [-4.61, 2.25, 18.61], [-4.61, 2.08, 20.28], [-6.45, 0.13, 20.88], [-6.45, 0.3, 22.54], [-6.47, 2.03, 22.75], [-4.62, 3.92, 23.06], [-6.47, 3.88, 24.88], [-4.62, 1.9, 25.25], [-4.62, 3.68, 25.46], [-4.63, 3.8, 27.12], [-2.77, 0.11, 7.25], [-2.77, 0.28, 8.9], [-2.77, 2.02, 9.12], [-0.93, 3.89, 9.44], [-2.77, 0.0, 11.28], [-0.93, 1.88, 11.58], [-0.92, 3.61, 11.81], [-0.92, 3.77, 13.47], [-2.77, 1.82, 14.07], [-2.77, 1.65, 15.73], [-2.77, 3.82, 15.96], [-0.92, 1.95, 16.26], [-2.77, 1.95, 18.08], [-0.92, 0.08, 18.39], [-0.92, 2.25, 18.61], [-0.92, 2.08, 20.28], [-2.77, 0.13, 20.88], [-2.78, 0.3, 22.54], [-2.77, 2.03, 22.76], [-0.93, 3.92, 23.09], [-2.77, 3.88, 24.89], [-0.91, 1.89, 25.25], [-0.94, 3.64, 25.41], [-0.98, 3.81, 27.1], [-10.14, 0.11, 7.25], [-10.14, 0.28, 8.9], [-10.14, 2.02, 9.12], [-8.3, 3.89, 9.44], [-10.14, 0.0, 11.28], [-8.3, 1.88, 11.58], [-8.3, 3.61, 11.81], [-8.3, 3.77, 13.47], [-10.14, 1.82, 14.07], [-10.14, 1.65, 15.73], [-10.14, 3.82, 15.96], [-8.3, 1.95, 16.26], [-10.14, 1.95, 18.08], [-8.3, 0.08, 18.39], [-8.3, 2.25, 18.61], [-8.3, 2.08, 20.28], [-10.14, 0.13, 20.88], [-10.15, 0.3, 22.54], [-10.15, 2.03, 22.75], [-8.31, 3.91, 23.1], [-10.15, 3.89, 24.88], [-8.32, 1.88, 25.23], [-8.3, 3.63, 25.37], [-8.28, 3.82, 27.08], [-4.94, 0.97, 52.17], [-3.29, 3.12, 51.73], [-4.9, 2.89, 53.15], [-6.38, 2.84, 51.44], [-1.55, 3.66, 50.58], [-3.31, 1.19, 50.04], [-8.52, 2.75, 50.08], [-7.64, 0.74, 50.79], [-0.82, 1.67, 49.7], [-5.72, 0.68, 49.6], [-10.05, 2.27, 48.52], [-8.15, 0.84, 48.5], [-2.4, 3.35, 48.44], [-4.58, 2.44, 48.66], [-10.9, 0.33, 47.66], [-6.19, 1.85, 47.2], [-1.77, 0.19, 46.43], [-3.64, 1.46, 46.7], [-9.21, 2.62, 46.39], [-7.29, 3.82, 46.66], [-0.73, 2.14, 45.83], [-5.48, 0.19, 45.29], [-10.03, 1.88, 44.42], [-8.15, 0.62, 44.68], [-2.58, 3.34, 44.38], [-4.5, 2.14, 44.65], [0.0, 3.83, 43.81], [-6.3, 1.87, 43.26], [-1.77, 0.19, 42.4], [-3.64, 1.46, 42.68], [-9.21, 2.62, 42.37], [-7.29, 3.82, 42.64], [-0.73, 2.14, 41.81], [-5.48, 0.19, 41.27], [-10.03, 1.88, 40.4], [-8.15, 0.62, 40.66], [-2.58, 3.34, 40.36], [-4.5, 2.14, 40.63], [0.0, 3.83, 39.79], [-6.3, 1.87, 39.24], [-1.77, 0.19, 38.38], [-3.64, 1.46, 38.66], [-9.21, 2.62, 38.35], [-7.29, 3.82, 38.62], [-0.73, 2.14, 37.79], [-5.48, 0.19, 37.25], [-10.03, 1.88, 36.37], [-8.15, 0.62, 36.64], [-2.58, 3.34, 36.34], [-4.5, 2.14, 36.61], [0.0, 3.83, 35.77], [-6.3, 1.87, 35.22], [-1.77, 0.19, 34.36], [-3.64, 1.46, 34.63], [-9.21, 2.62, 34.33], [-7.29, 3.82, 34.6], [-0.84, 2.15, 33.43], [-5.51, 0.39, 33.23], [-9.84, 1.66, 32.47], [-7.92, 0.16, 32.36], [-2.05, 0.04, 32.12], [-4.55, 2.33, 32.69], [-10.63, 3.64, 31.68], [-6.25, 1.86, 31.25], [-2.57, 0.17, 29.97], [-3.25, 2.08, 30.9], [-8.7, 2.38, 30.52], [-6.93, 3.83, 30.31], [-0.78, 1.75, 30.7], [-10.29, 1.87, 28.93], [-8.59, 0.41, 28.9], [-0.43, 3.77, 29.11]], "largest_force_eV_per_A": 0.06}, "notes_on_the_results": {"warnings": ["The slab of Cu₂S carries a field, by which its levels are put 0.26 eV higher at the interface than in its middle. The values are less sure for that.", "Cu₂S's bare levels, and so the dipole, are those of its partly filled plane, and may be far from a real surface's. So may the line-up, where the crystals hardly bond.", "In r²SCAN's narrower gaps the two crystals' bands overlap, so charge that passes between them may make the offsets too small.", "The joined cell has rearranged, moving an atom of Cu in Cu₂S by 1.4 Å, and another search could end elsewhere.", "Alone, the slab of Cu₂S has rearranged, moving an atom of Cu by 1.8 Å. Its bare levels are that slab's, and the work is measured against it.", "In the joined cell, through much of the slab of Cu₂S, some distances between neighbours have changed by about 0.4 Å beyond any strain, so it may no longer have the structure that is named."]}, "run_times": ["structure search with the learned potential PET-MAD and D3 (144 atoms): 614 s on 16 vCPUs (AMD EPYC).", "r²SCAN+rVV10 potentials and edges of a bulk crystal in our DFT code, 2 runs (12 to 16 atoms): 6 to 11 s each on 16 vCPUs (AMD EPYC, Intel Xeon).", "HSE06 band edges of a bulk crystal in our DFT code, 2 runs (12 to 16 atoms): 13 s each on 16 vCPUs (AMD EPYC, Intel Xeon).", "r²SCAN+rVV10 relaxation of a slab in our DFT code, 3 runs (72 to 144 atoms): 75 to 921 s each on 16 vCPUs (Intel Xeon).", "r²SCAN+rVV10 single point of a slab in our DFT code, 3 runs (72 to 144 atoms): 31 to 273 s each on 16 vCPUs (Intel Xeon)."]}